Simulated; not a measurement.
{"material": "Fm-3m Cs₂ZrCl₆(111) on P2₁/m V₂O₅(001)", "family": "junctions of semiconductors and insulators", "design": {"substrate": "V2O5", "film": "Cs2ZrCl6", "fit": 1}, "method": "One abrupt interface between two stoichiometric slabs in vacuum, at 0 K, with the film strained to the substrate. Indices are on the axes of each space group's standard setting. Each crystal was relaxed beforehand in r²SCAN+rVV10 in VASP. The learned potential PET-MAD ranked its faces and endings, and with D3 chose the arrangement, and but for magnetic metals and some other magnets set the film's thinning and inner displacements and each slab's far face, which DFT holds as they are. r²SCAN+rVV10 in our DFT code (PAW, 480 eV, dipole correction) relaxed up to 6 Å on each side of the interface, and the same atoms of each slab alone, for up to three pairs of endings. The values are those of the pair with the highest work of separation less the cost of its two cuts, which is the potential's less what the bare slabs gain in DFT. Band edges are those of the unstrained bulk crystals in HSE06, plus any spin–orbit shift from r²SCAN in VASP, lined up by the atoms' potentials in each slab's middle, and followed to the interface along any field there.", "check_against_measurements": {"summary": "The valence offsets were compared with published measurements on 103 pairs, whatever face was measured, and the conduction offsets on 40, many of them derived from measured gaps. They were 0.91 and 0.93 eV off (root mean square). Half of the valence offsets were within 0.38 eV, but 19 missed by over 1 eV, and the worst by 3.9 eV. Sorted afterwards, those with a face that is said to be made neutral by a partly filled plane, or with a warning of a field, did no better than predicting no change, and those with a gap of over 6 eV were about 1.2 eV off. The work and the dipole are unchecked. About a fifth of the library was added after this comparison: most of its magnets, ordered alloys and semimetals, every crystal of over 24 atoms, and those with Pr, Nd or a noble gas.", "properties": {"valence offset": {"bar": "missed, with a mean error in a change of 0.92 eV, against a bar of 0.35 and 1.76 for predicting no change", "least_change_taken_as_resolved": "0.95 eV"}, "conduction offset": {"bar": "missed, with a mean error in a change of 0.70 eV, against a bar of 0.35 and 1.42 for predicting no change", "least_change_taken_as_resolved": "0.95 eV"}}}, "known_limit": "Our DFT code often warns that a k-mesh, which is shifted off Γ, lacks the crystal's symmetry. For 107 bulk crystals with that warning, the HSE06 gaps were within 0.1 eV of VASP's. Its effect on the slabs is untested.", "warnings": ["Nothing tests how far the two crystals would react in time, or whether this interface could be grown. Other faces, endings or oxygen contents can give very different values."], "substrate": {"formula": "V2O5", "space_group": "P2_1/m", "lattice_lengths_A": [6.248, 3.549, 6.996], "face": "(001)", "cells_in_the_ending": 1, "outer_planes_before_relaxing": "O, VO at 1.5 Å, O₂ at 2.2 Å, V at 2.8 Å", "on_the_relaxed_bare_face": "each element's outermost atom lies at a depth of 0.0 Å for O and 1.5 Å for V", "hse06_gap_eV": 2.83, "r2scan_rvv10_gap_without_spin_orbit_coupling_eV": 1.75, "spin_orbit_coupling_included": false, "bare_ionisation_energy_eV": 9.77, "bare_electron_affinity_eV": 6.94}, "film": {"formula": "Cs2ZrCl6", "space_group": "Fm-3m", "lattice_lengths_A": [10.317, 10.317, 10.317], "face": "(111)", "cells_in_the_ending": 1, "outer_planes_before_relaxing": "CsCl₃, Zr at 1.5 Å, CsCl₃ at 2.9 Å", "on_the_relaxed_bare_face": "each element's outermost atom lies at a depth of 0.0 Å for Cl, 0.0 Å for Cs and 1.4 Å for Zr", "note": "The lattice lengths are the unstrained crystal's, and the bare levels the strained film's.", "hse06_gap_eV": 4.92, "r2scan_rvv10_gap_without_spin_orbit_coupling_eV": 4.04, "spin_orbit_coupling_included": true, "bare_ionisation_energy_eV": 7.62, "bare_electron_affinity_eV": 2.7}, "fit": "1 cell of Cs₂ZrCl₆(111) on 2 of V₂O₅(001), with [1-10] along [010], in 44.4 Å² and 120 atoms; the film is strained by −1.1% and −2.7% in the plane and +1.2% along its normal", "values": {"valence_offset_eV": 1.75, "conduction_offset_eV": 3.84, "work_of_separation_J_per_m2": 0.18, "shortest_distance_across_A": 3.19, "interface_dipole_eV": -0.4, "alignment": "staggered (type II), with the lower conduction edge in V₂O₅ and the higher valence edge in Cs₂ZrCl₆"}, "standard_errors": {}, "definitions": {"valence_offset_eV": "The film's valence edge less the substrate's.", "conduction_offset_eV": "The film's conduction edge less the substrate's.", "work_of_separation_J_per_m2": "The energy to part the interface into two relaxed slabs, with the film still strained.", "shortest_distance_across_A": "The shortest distance between an atom of the substrate and one of the film.", "interface_dipole_eV": "How far joining raises the film's levels against the substrate's, from where a common vacuum level puts them."}, "search": ["the learned potential PET-MAD, with D3's dispersion, relaxed 32 placings, and has a work of separation of 0.33 J/m² for this one", "V₂O₅ ends, before relaxing and in one cell of its face, in O, VO at 1.5 Å, O₂ at 2.2 Å, V at 2.8 Å", "Cs₂ZrCl₆ ends, before relaxing and in one cell of its face, in CsCl₃, Zr at 1.5 Å, CsCl₃ at 2.9 Å"], "other_endings": [], "bonding": "shortest distance across 3.19 Å (Cs–O, the film's atom first); contacts within 1.17 times their covalent radii and 0.7 Å of both atoms' shortest: Cs–O 4.5 per nm² at 3.19 Å", "structure": {"cell_A": [[-7.098, 0.0, 0.0], [-3.549, -6.248, 0.0], [0.0, 0.0, 57.6]], "symbols": "O O V O O V O O V O O V O O O O V O O V O O V O O V O O O O V O O V O O V O O V O O O O V O O V O O V O O V O O O O V O O V O O V O O V O O O O V O O V O O V O O V O O Cs Cl Cl Cl Zr Cl Cl Cl Cs Cs Cl Cl Cl Zr Cl Cl Cl Cs Cs Cl Cl Cl Zr Cl Cl Cl Cs Cs Cl Cl Cl Zr Cl Cl Cl Cs", "substrate_atoms": 84, "positions_from_the_learned_potential_A": [[-4.43, -4.37, 6.58], [-4.44, -0.36, 7.96], [-4.43, -4.76, 8.08], [-6.21, -4.74, 8.7], [-4.44, -2.87, 8.83], [-4.44, -1.34, 9.38], [-6.21, -1.04, 9.84], [-4.44, -5.43, 10.32], [-6.21, -5.11, 10.77], [-6.21, -3.58, 11.3], [-4.44, -1.72, 11.47], [-6.21, -1.68, 12.08], [-6.21, -6.1, 12.2], [-4.44, -4.3, 13.57], [-6.21, -2.1, 13.58], [-4.44, -0.3, 14.95], [-4.44, -4.69, 15.1], [-6.21, -4.69, 15.7], [-4.44, -2.82, 15.85], [-4.44, -1.27, 16.38], [-6.21, -0.96, 16.85], [-4.44, -5.4, 17.3], [-6.21, -5.09, 17.77], [-6.21, -3.54, 18.3], [-4.44, -1.67, 18.45], [-6.21, -1.67, 19.05], [-6.21, -6.06, 19.2], [-4.44, -4.26, 20.57], [-6.21, -2.06, 20.58], [-4.43, -0.23, 21.96], [-4.44, -4.64, 22.08], [-6.21, -4.61, 22.7], [-4.44, -2.75, 22.85], [-4.44, -1.22, 23.38], [-6.21, -0.9, 23.84], [-4.44, -5.28, 24.32], [-6.21, -4.97, 24.75], [-6.21, -3.45, 25.31], [-4.44, -1.58, 25.46], [-6.21, -1.52, 26.05], [-6.21, -5.95, 26.2], [-6.25, -1.97, 27.55], [-7.98, -4.37, 6.58], [-0.89, -0.36, 7.96], [-7.98, -4.76, 8.08], [-9.76, -4.74, 8.7], [-7.99, -2.87, 8.83], [-0.89, -1.34, 9.38], [-2.66, -1.04, 9.84], [-7.99, -5.43, 10.32], [-9.76, -5.11, 10.77], [-2.66, -3.58, 11.3], [-7.99, -1.72, 11.47], [-2.66, -1.68, 12.08], [-9.76, -6.1, 12.2], [-7.99, -4.3, 13.57], [-2.66, -2.1, 13.58], [-0.89, -0.3, 14.95], [-7.99, -4.69, 15.1], [-9.76, -4.69, 15.7], [-7.99, -2.82, 15.85], [-0.89, -1.27, 16.38], [-2.66, -0.96, 16.85], [-7.99, -5.4, 17.3], [-9.76, -5.09, 17.77], [-2.66, -3.54, 18.3], [-7.99, -1.67, 18.45], [-2.66, -1.67, 19.05], [-9.76, -6.06, 19.2], [-7.99, -4.26, 20.57], [-2.66, -2.06, 20.58], [-0.89, -0.23, 21.96], [-7.99, -4.64, 22.08], [-2.66, -4.61, 22.69], [-7.99, -2.75, 22.84], [-0.89, -1.22, 23.38], [-2.66, -0.9, 23.84], [-7.99, -5.28, 24.32], [-9.76, -4.97, 24.75], [-2.66, -3.45, 25.31], [-7.98, -1.57, 25.44], [-2.66, -1.52, 26.05], [-9.76, -5.95, 26.2], [-2.61, -1.97, 27.55], [-4.43, -4.83, 51.02], [-6.18, -1.68, 51.01], [-2.69, -1.69, 51.02], [-7.98, -4.89, 51.0], [-4.43, -0.68, 49.61], [-6.25, -5.94, 48.14], [-9.71, -5.93, 48.14], [-4.43, -2.69, 48.15], [-7.98, -2.78, 48.0], [-4.43, -0.71, 45.04], [-2.62, -3.79, 44.96], [-6.25, -3.82, 44.96], [-0.87, -0.78, 44.95], [-7.98, -2.8, 43.52], [-6.24, -1.8, 42.08], [-2.61, -1.78, 42.08], [-7.99, -4.81, 42.08], [-4.43, -4.89, 41.99], [-7.98, -2.79, 39.01], [-6.17, -5.87, 38.93], [-9.8, -5.9, 38.93], [-4.42, -2.86, 38.92], [-4.43, -4.88, 37.49], [-2.69, -3.88, 36.05], [-6.16, -3.86, 36.05], [-0.89, -0.64, 36.05], [-4.43, -0.72, 35.96], [-4.43, -4.91, 32.94], [-6.17, -1.75, 32.94], [-2.7, -1.75, 32.95], [-7.98, -5.01, 32.92], [-4.43, -0.77, 31.43], [-6.23, -6.01, 30.05], [-9.72, -6.01, 30.04], [-4.43, -2.84, 30.13], [-7.98, -2.89, 29.96]], "relaxed_positions_A": [[-4.43, -4.37, 6.58], [-4.44, -0.36, 7.96], [-4.43, -4.76, 8.08], [-6.21, -4.74, 8.7], [-4.44, -2.87, 8.83], [-4.44, -1.34, 9.38], [-6.21, -1.04, 9.84], [-4.44, -5.43, 10.32], [-6.21, -5.11, 10.77], [-6.21, -3.58, 11.3], [-4.44, -1.72, 11.47], [-6.21, -1.68, 12.08], [-6.21, -6.1, 12.2], [-4.44, -4.3, 13.57], [-6.21, -2.1, 13.58], [-4.44, -0.3, 14.95], [-4.44, -4.69, 15.1], [-6.21, -4.69, 15.7], [-4.44, -2.82, 15.85], [-4.44, -1.27, 16.38], [-6.21, -0.96, 16.85], [-4.44, -5.4, 17.3], [-6.21, -5.09, 17.77], [-6.21, -3.54, 18.3], [-4.44, -1.67, 18.45], [-6.21, -1.67, 19.05], [-6.21, -6.06, 19.2], [-4.44, -4.26, 20.57], [-6.21, -2.06, 20.58], [-4.44, -0.24, 21.95], [-4.44, -4.64, 22.08], [-6.21, -4.62, 22.68], [-4.44, -2.75, 22.84], [-4.44, -1.21, 23.38], [-6.21, -0.9, 23.85], [-4.44, -5.31, 24.3], [-6.21, -5.01, 24.76], [-6.21, -3.47, 25.3], [-4.44, -1.6, 25.47], [-6.21, -1.57, 26.05], [-6.21, -5.97, 26.2], [-6.26, -2.0, 27.55], [-7.98, -4.37, 6.58], [-0.89, -0.36, 7.96], [-7.98, -4.76, 8.08], [-9.76, -4.74, 8.7], [-7.99, -2.87, 8.83], [-0.89, -1.34, 9.38], [-2.66, -1.04, 9.84], [-7.99, -5.43, 10.32], [-9.76, -5.11, 10.77], [-2.66, -3.58, 11.3], [-7.99, -1.72, 11.47], [-2.66, -1.68, 12.08], [-9.76, -6.1, 12.2], [-7.99, -4.3, 13.57], [-2.66, -2.1, 13.58], [-0.89, -0.3, 14.95], [-7.99, -4.69, 15.1], [-9.76, -4.69, 15.7], [-7.99, -2.82, 15.85], [-0.89, -1.27, 16.38], [-2.66, -0.96, 16.85], [-7.99, -5.4, 17.3], [-9.76, -5.09, 17.77], [-2.66, -3.54, 18.3], [-7.99, -1.67, 18.45], [-2.66, -1.67, 19.05], [-9.76, -6.06, 19.2], [-7.99, -4.26, 20.57], [-2.66, -2.06, 20.58], [-0.89, -0.24, 21.95], [-7.98, -4.64, 22.08], [-2.66, -4.62, 22.68], [-7.98, -2.75, 22.84], [-0.89, -1.22, 23.37], [-2.66, -0.9, 23.85], [-7.98, -5.32, 24.3], [-9.76, -5.01, 24.76], [-2.66, -3.47, 25.3], [-7.98, -1.59, 25.44], [-2.66, -1.57, 26.05], [-9.76, -5.97, 26.2], [-2.6, -2.0, 27.55], [-4.43, -4.85, 51.02], [-6.19, -1.71, 51.01], [-2.69, -1.71, 51.02], [-7.98, -4.92, 51.0], [-4.44, -0.7, 49.61], [-6.25, -5.96, 48.14], [-9.71, -5.96, 48.14], [-4.44, -2.71, 48.15], [-7.98, -2.81, 48.0], [-4.43, -0.73, 45.04], [-2.62, -3.82, 44.96], [-6.26, -3.84, 44.96], [-0.87, -0.81, 44.96], [-7.98, -2.82, 43.52], [-6.24, -1.83, 42.08], [-2.61, -1.8, 42.08], [-7.99, -4.83, 42.08], [-4.43, -4.91, 41.99], [-7.98, -2.81, 39.01], [-6.17, -5.9, 38.93], [-9.81, -5.92, 38.93], [-4.42, -2.89, 38.93], [-4.43, -4.9, 37.49], [-2.69, -3.91, 36.05], [-6.16, -3.89, 36.05], [-0.9, -0.67, 36.05], [-4.43, -0.75, 35.96], [-4.43, -4.92, 33.02], [-6.17, -1.76, 32.92], [-2.7, -1.76, 32.92], [-7.98, -5.02, 32.89], [-4.43, -0.79, 31.43], [-6.24, -6.04, 30.01], [-9.72, -6.04, 30.01], [-4.43, -2.86, 30.11], [-7.98, -2.91, 30.08]], "largest_force_eV_per_A": 0.013}, "run_times": ["structure search with the learned potential PET-MAD and D3 (120 atoms): 299 s on 16 vCPUs (AMD EPYC).", "r²SCAN+rVV10 potentials and edges of a bulk crystal in our DFT code, 2 runs (9 to 14 atoms): 6 to 8 s each on 16 vCPUs (AMD EPYC).", "HSE06 band edges of a bulk crystal in our DFT code, 2 runs (9 to 14 atoms): 10 to 11 s each on 16 vCPUs (AMD EPYC).", "r²SCAN+rVV10 relaxation of a slab in our DFT code, 3 runs (36 to 120 atoms): 27 to 489 s each on 16 vCPUs (AMD EPYC, Intel Xeon).", "r²SCAN+rVV10 single point of a slab in our DFT code, 3 runs (36 to 120 atoms): 24 to 237 s each on 16 vCPUs (Intel Xeon)."]}